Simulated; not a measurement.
{"material": "P-42₁c Pd₄Se(100) on R-3m RbLuSe₂(10-14)", "family": "metals on semiconductors and insulators", "design": {"substrate": "RbLuSe2", "film": "Pd4Se", "fit": 1}, "method": "One abrupt interface between two stoichiometric slabs in vacuum, at 0 K, with the film strained to the substrate. Indices are on the axes of each space group's standard setting. Each crystal was relaxed beforehand in r²SCAN+rVV10 in VASP. The learned potential PET-MAD ranked its faces and endings, and with D3 chose the arrangement, and but for magnetic metals and some other magnets set the film's thinning and inner displacements and each slab's far face, which DFT holds as they are. r²SCAN+rVV10 in our DFT code (PAW, 480 eV, dipole correction) relaxed up to 6 Å on each side of the interface, and the same atoms of each slab alone, for up to three pairs of endings. The values are those of the pair with the highest work of separation less the cost of its two cuts, which is the potential's less what the bare slabs gain in DFT. Band edges are those of the unstrained bulk crystals in HSE06, plus any spin–orbit shift from r²SCAN in VASP, lined up by the atoms' potentials in each slab's middle, and followed to the interface along any field there.", "check_against_measurements": {"summary": "The barriers were compared with published measurements on 249 pairs, whatever face was measured and with a pair's two barriers related by its measured gap, and were 0.45 eV off for electrons and 0.53 for holes (root mean square), with the largest misses on wide gaps. Their differences between two substrates under one metal beat predicting none, though for electrons only narrowly without the gaps of over 5 eV, but those between two metals on one substrate didn't: they were 0.44 eV off against 0.38, though 70% of those measured at 0.2 eV or more had the right sign. The works were compared with those of 62 pairs, mostly from liquid drops on ceramics or glass and then raised by 28% (the median by which the solid metals' calculated surface energies exceed their liquids' measured surface tensions), and were 0.76 J/m² too high on average, most of all on nitrides, SiC and diamond, and their differences were worse than predicting none (1.04 against 0.54 J/m²). The dipole is unchecked. Where two metals' barriers were calculated to differ by 0.65 eV or more, the measured difference was typically a third of that, so a ranking of metals is the calculation's, and may not hold in real contacts. The 25 electron barriers that were calculated at 0.6 eV or less, with 1.5 eV or more for holes, were 0.5 eV too low on average. About a fifth of the library was added after this comparison: most of its magnets, ordered alloys and semimetals, every crystal of over 24 atoms, and those with Pr, Nd or a noble gas. Eleven electron barriers with those metals, seven of them Cr's, were then 0.77 eV off, or 0.43 without Cr on BN, which was 2.2 eV too low. Three more were stopped unfinished.", "properties": {"electron barrier": {"bar": "missed, with an error in a change of substrate of 0.63 eV, against a bar of 0.40 and 1.31 for predicting no change", "least_change_taken_as_resolved": "0.65 eV"}, "hole barrier": {"bar": "missed, with an error in a change of substrate of 0.80 eV, against a bar of 0.40 and 1.71 for predicting no change", "least_change_taken_as_resolved": "0.8 eV"}}, "failed": {"a barrier's change between two metals on one substrate": "an error of 0.44 eV, against a bar of 0.40 and 0.38 for predicting no change", "work of separation": "an error in a change of 1.04 J/m², against a bar of 0.45 and 0.54 for predicting no change"}}, "known_limit": "Against measurements of liquid metals on crystals with a gap, this method's works of separation did worse than predicting no change. They are those of ideal, clean faces, and can be many times the measured ones, above all on diamond, SiC and nitrides. Where our DFT code holds a lanthanide's 4f shell in the core, it uses pslibrary's PAW files with an added f projector. That projector was set by agreement with VASP, so a repeat in VASP isn't wholly independent.", "warnings": ["The 4f electrons of Lu are held in the core, as for a trivalent atom, by pslibrary's PAW files with an added f projector that was set by agreement with VASP.", "Nothing tests how far the two crystals would react in time, or whether this interface could be grown. Other faces, endings or oxygen contents can give very different values."], "substrate": {"formula": "RbLuSe2", "space_group": "R-3m", "lattice_lengths_A": [4.111, 4.111, 23.668], "face": "(10-14)", "cells_in_the_ending": 1, "outer_planes_before_relaxing": "RbLuSe, Se at 0.5 Å", "on_the_relaxed_bare_face": "each element's outermost atom lies at a depth of 0.0 Å for Rb, 0.0 Å for Se and 0.6 Å for Lu", "hse06_gap_eV": 2.65, "r2scan_rvv10_gap_without_spin_orbit_coupling_eV": 2.34, "spin_orbit_coupling_included": true, "bare_ionisation_energy_eV": 4.75, "bare_electron_affinity_eV": 2.1}, "film": {"formula": "Pd4Se", "space_group": "P-42_1c", "lattice_lengths_A": [5.255, 5.255, 5.677], "face": "(100)", "cells_in_the_ending": 1, "outer_planes_before_relaxing": "Pd, Pd₂ at 0.6 Å, Pd at 1.3 Å, Se at 2.0 Å", "on_the_relaxed_bare_face": "each element's outermost atom lies at a depth of 0.0 Å for Pd and 1.4 Å for Se", "note": "The lattice lengths are the unstrained crystal's, and the bare levels the strained film's.", "bare_work_function_eV": 4.88}, "fit": "4 cells of Pd₄Se(100) on 3 of RbLuSe₂(10-14), with [010] along [3-2-1-1], in 113.6 Å² and 172 atoms; the film is strained by −0.8% and −4.1% in the plane and +3.2% along its normal", "values": {"electron_barrier_eV": 1.41, "hole_barrier_eV": 1.25, "work_of_separation_J_per_m2": 1.38, "shortest_distance_across_A": 2.46, "interface_dipole_eV": 1.37}, "standard_errors": {}, "definitions": {"electron_barrier_eV": "The substrate's conduction edge less the Fermi level.", "hole_barrier_eV": "The Fermi level less the substrate's valence edge.", "work_of_separation_J_per_m2": "The energy to part the interface into two relaxed slabs, with the film still strained.", "shortest_distance_across_A": "The shortest distance between an atom of the substrate and one of the film.", "interface_dipole_eV": "How far joining raises the film's levels against the substrate's, from where a common vacuum level puts them."}, "search": ["the learned potential PET-MAD, with D3's dispersion, relaxed 64 placings of 2 pairs of endings, and has a work of separation of 1.42 J/m² for this one", "RbLuSe₂ ends, before relaxing and in one cell of its face, in RbLuSe, Se at 0.5 Å", "Pd₄Se ends, before relaxing and in one cell of its face, in Pd, Pd₂ at 0.6 Å, Pd at 1.3 Å, Se at 2.0 Å"], "other_endings": ["in the same DFT with Pd₄Se ending in Se, Pd at 0.7 Å, Pd₂ at 1.3 Å, Pd at 2.0 Å, which ranks 0.81 J/m² behind: electron barrier 1.93 eV, hole barrier 0.72 eV, dipole +1.12 eV and work of separation 0.55 J/m², with a bare work function of 5.15 eV for Pd₄Se and Pd–Se nearest across (its joined cell's furthest atom, of Pd, moved 1.24 Å; less sure, for a rearranged joined cell)"], "bonding": "shortest distance across 2.46 Å (Pd–Se, the film's atom first); contacts within 1.17 times their covalent radii and 0.7 Å of both atoms' shortest: Pd–Se 8.8 per nm² at 2.46–2.86 Å, Pd–Lu 7.9 per nm² at 2.77–3.25 Å, Pd–Rb 6.2 per nm² at 3.01–3.57 Å", "structure": {"cell_A": [[4.111, 9.207, 0.0], [-12.333, 0.0, 0.0], [0.0, 0.0, 44.8]], "symbols": "Se Rb Lu Se Se Rb Lu Se Se Rb Lu Se Se Rb Lu Se Se Rb Lu Se Se Rb Lu Se Se Rb Lu Se Se Rb Lu Se Se Rb Lu Se Se Rb Lu Se Se Rb Lu Se Se Rb Lu Se Se Rb Lu Se Se Rb Lu Se Se Rb Lu Se Se Rb Lu Se Se Rb Lu Se Se Rb Lu Se Se Pd Pd Pd Pd Se Pd Pd Pd Pd Se Pd Pd Pd Pd Se Pd Pd Pd Pd Se Pd Pd Pd Pd Se Pd Pd Pd Pd Se Pd Pd Pd Pd Se Pd Pd Pd Pd Se Pd Pd Pd Pd Se Pd Pd Pd Pd Se Pd Pd Pd Pd Se Pd Pd Pd Pd Se Pd Pd Pd Pd Se Pd Pd Pd Pd Se Pd Pd Pd Pd Se Pd Pd Pd Pd Se Pd Pd Pd Pd Se Pd Pd Pd Pd Se Pd Pd Pd Pd Se Pd Pd Pd Pd", "substrate_atoms": 72, "positions_from_the_learned_potential_A": [[-4.11, 2.72, 7.22], [-2.05, 9.16, 7.2], [-6.17, 4.48, 7.74], [-4.11, 6.46, 7.69], [-6.17, 4.55, 10.43], [-4.11, 1.83, 10.49], [-4.11, 6.52, 10.52], [-6.17, 8.41, 10.73], [-4.11, 6.39, 13.36], [-6.17, 3.7, 13.59], [-6.17, 8.3, 13.59], [-4.11, 1.02, 13.82], [-6.17, 8.22, 16.41], [-4.11, 5.54, 16.64], [-4.11, 0.93, 16.64], [-6.17, 2.85, 16.87], [-4.11, 0.84, 19.47], [-6.18, 7.35, 19.76], [-6.15, 2.79, 19.72], [-4.09, 4.71, 19.98], [-6.17, 2.63, 22.52], [-8.32, 0.11, 22.68], [-8.24, 4.54, 22.81], [-6.11, 6.51, 23.08], [0.0, 2.72, 7.22], [2.06, 9.16, 7.2], [-2.06, 4.48, 7.74], [0.0, 6.46, 7.69], [-2.05, 4.55, 10.43], [0.0, 1.83, 10.49], [-0.0, 6.52, 10.52], [-2.06, 8.41, 10.73], [-0.0, 6.39, 13.36], [-2.06, 3.7, 13.59], [-2.06, 8.3, 13.59], [-0.0, 1.02, 13.82], [-2.06, 8.22, 16.41], [-0.0, 5.54, 16.64], [-0.0, 0.93, 16.64], [-2.06, 2.85, 16.87], [-0.0, 0.82, 19.46], [-2.03, 7.39, 19.89], [-2.06, 2.75, 19.72], [-0.03, 4.69, 19.84], [-1.98, 2.65, 22.52], [-4.06, 0.1, 22.85], [-4.1, 4.57, 22.87], [-1.98, 6.41, 23.42], [-8.22, 2.72, 7.22], [-6.16, 9.16, 7.2], [-10.28, 4.48, 7.74], [-8.22, 6.46, 7.69], [-10.28, 4.55, 10.43], [-8.22, 1.83, 10.49], [-8.22, 6.52, 10.52], [2.05, 8.41, 10.73], [-8.22, 6.39, 13.36], [-10.28, 3.7, 13.59], [2.06, 8.3, 13.59], [-8.22, 1.02, 13.82], [2.06, 8.22, 16.41], [-8.22, 5.54, 16.64], [-8.22, 0.93, 16.64], [-10.28, 2.85, 16.87], [-8.21, 0.82, 19.44], [2.06, 7.37, 19.55], [-10.28, 2.75, 19.66], [-8.21, 4.66, 19.91], [-10.29, 2.6, 22.45], [-8.24, 8.95, 22.76], [0.12, 4.62, 22.65], [2.06, 6.51, 22.58], [-5.42, 5.21, 37.6], [-3.18, 5.64, 36.72], [-5.47, 7.28, 36.33], [-7.4, 5.42, 36.13], [-5.09, 3.77, 35.66], [-8.97, 4.1, 34.88], [-4.16, 5.89, 34.13], [-6.94, 6.63, 33.58], [-6.96, 3.86, 33.41], [-4.21, 3.18, 32.87], [-5.42, 5.23, 32.16], [-3.1, 5.67, 31.44], [-5.44, 7.3, 30.9], [-7.44, 5.44, 30.69], [-5.06, 3.84, 30.15], [-9.02, 4.06, 29.47], [-4.13, 5.96, 28.67], [-6.81, 6.63, 28.14], [-6.88, 3.83, 28.01], [-4.13, 3.22, 27.44], [-5.41, 5.24, 26.62], [-3.22, 5.56, 25.75], [-5.31, 7.49, 25.42], [-7.46, 5.75, 25.22], [-5.74, 3.46, 24.92], [-0.28, 2.91, 37.6], [-10.37, 3.34, 36.72], [-0.33, 4.98, 36.33], [-2.27, 3.12, 36.13], [0.04, 1.46, 35.66], [-3.83, 1.8, 34.88], [0.98, 3.59, 34.13], [-1.8, 4.33, 33.58], [-1.82, 1.56, 33.41], [-11.4, 0.88, 32.87], [-0.28, 2.93, 32.16], [-10.29, 3.37, 31.44], [-0.3, 5.0, 30.9], [-2.31, 3.14, 30.69], [0.09, 1.44, 30.29], [-4.05, 1.73, 29.41], [0.92, 3.64, 28.94], [-1.65, 4.41, 28.02], [-1.86, 1.68, 28.38], [-11.63, 1.14, 27.63], [-0.93, 2.71, 26.33], [1.41, 3.51, 26.37], [-0.63, 5.06, 25.3], [-3.05, 2.93, 24.97], [0.27, 2.32, 24.26], [-7.48, 0.61, 37.6], [-5.23, 1.04, 36.72], [-7.53, 2.67, 36.33], [-9.46, 0.82, 36.13], [-3.04, 8.37, 35.66], [-6.92, 8.7, 34.88], [-6.22, 1.29, 34.13], [-9.0, 2.02, 33.58], [-4.91, 8.46, 33.41], [-2.15, 7.78, 32.87], [-7.47, 0.63, 32.16], [-5.15, 1.07, 31.44], [-7.5, 2.7, 30.9], [-9.5, 0.84, 30.69], [-3.03, 8.39, 30.17], [-6.88, 8.68, 29.36], [-6.34, 1.2, 28.55], [-9.08, 2.08, 28.14], [-4.74, 8.6, 27.81], [-2.05, 7.61, 27.51], [-7.51, 0.96, 26.29], [-5.0, 1.02, 26.03], [-8.4, 3.25, 25.54], [-9.93, 0.95, 25.54], [-2.65, 8.24, 25.02], [1.77, 7.52, 37.6], [-8.31, 7.94, 36.72], [-2.39, 0.37, 36.33], [-0.21, 7.72, 36.13], [2.1, 6.07, 35.66], [-1.78, 6.4, 34.88], [3.03, 8.19, 34.13], [0.25, 8.93, 33.58], [0.23, 6.16, 33.41], [-9.35, 5.48, 32.87], [1.78, 7.53, 32.16], [-8.24, 7.98, 31.44], [-2.36, 0.4, 30.9], [-0.25, 7.74, 30.69], [2.12, 6.12, 30.16], [-1.8, 6.33, 29.46], [3.06, 8.2, 28.68], [0.3, 8.86, 28.2], [0.5, 6.14, 27.84], [-9.15, 5.35, 27.4], [2.2, 7.43, 26.5], [-7.88, 8.29, 26.02], [-2.18, 0.54, 25.88], [-0.01, 7.68, 25.57], [2.16, 5.54, 24.84]], "relaxed_positions_A": [[-4.11, 2.72, 7.22], [-2.05, 9.16, 7.2], [-6.17, 4.48, 7.74], [-4.11, 6.46, 7.69], [-6.17, 4.55, 10.43], [-4.11, 1.83, 10.49], [-4.11, 6.52, 10.52], [-6.17, 8.41, 10.73], [-4.11, 6.39, 13.36], [-6.17, 3.7, 13.59], [-6.17, 8.3, 13.59], [-4.11, 1.02, 13.82], [-6.17, 8.22, 16.41], [-4.11, 5.54, 16.64], [-4.11, 0.93, 16.64], [-6.17, 2.85, 16.87], [-4.11, 0.86, 19.46], [-6.18, 7.37, 19.74], [-6.15, 2.79, 19.69], [-4.09, 4.7, 20.0], [-6.18, 2.66, 22.53], [-8.32, 0.12, 22.65], [-8.24, 4.56, 22.79], [-6.11, 6.51, 23.07], [0.0, 2.72, 7.22], [2.06, 9.16, 7.2], [-2.06, 4.48, 7.74], [0.0, 6.46, 7.69], [-2.05, 4.55, 10.43], [0.0, 1.83, 10.49], [-0.0, 6.52, 10.52], [-2.06, 8.41, 10.73], [0.0, 6.39, 13.36], [-2.06, 3.7, 13.59], [-2.06, 8.3, 13.59], [0.0, 1.02, 13.82], [-2.06, 8.22, 16.41], [0.0, 5.54, 16.64], [0.0, 0.93, 16.64], [-2.06, 2.85, 16.87], [-0.0, 0.85, 19.46], [-2.04, 7.41, 19.85], [-2.06, 2.76, 19.69], [-0.03, 4.69, 19.84], [-1.98, 2.68, 22.52], [-4.06, 0.11, 22.84], [-4.1, 4.56, 22.83], [-1.98, 6.41, 23.42], [-8.22, 2.72, 7.22], [-6.16, 9.16, 7.2], [-10.28, 4.48, 7.74], [-8.22, 6.46, 7.69], [-10.28, 4.55, 10.43], [-8.22, 1.83, 10.49], [-8.22, 6.52, 10.52], [2.05, 8.41, 10.73], [-8.22, 6.39, 13.36], [-10.28, 3.7, 13.59], [2.06, 8.3, 13.59], [-8.22, 1.02, 13.82], [2.06, 8.22, 16.41], [-8.22, 5.54, 16.64], [-8.22, 0.93, 16.64], [-10.28, 2.85, 16.87], [-8.21, 0.86, 19.44], [2.06, 7.37, 19.56], [-10.28, 2.76, 19.65], [-8.21, 4.65, 19.93], [-10.28, 2.64, 22.43], [-8.25, 8.99, 22.78], [0.11, 4.65, 22.61], [2.06, 6.52, 22.62], [-5.43, 5.21, 37.6], [-3.18, 5.63, 36.72], [-5.48, 7.27, 36.33], [-7.41, 5.42, 36.13], [-5.1, 3.76, 35.66], [-8.98, 4.09, 34.88], [-4.17, 5.89, 34.13], [-6.95, 6.62, 33.59], [-6.97, 3.85, 33.41], [-4.22, 3.18, 32.88], [-5.43, 5.23, 32.16], [-3.1, 5.67, 31.44], [-5.45, 7.3, 30.9], [-7.45, 5.44, 30.69], [-5.09, 3.85, 30.13], [-9.03, 4.04, 29.46], [-4.14, 5.97, 28.68], [-6.83, 6.62, 28.14], [-6.89, 3.83, 27.96], [-4.12, 3.23, 27.43], [-5.37, 5.24, 26.62], [-3.17, 5.58, 25.78], [-5.32, 7.47, 25.37], [-7.45, 5.73, 25.22], [-5.71, 3.46, 24.93], [-0.29, 2.91, 37.6], [-10.38, 3.33, 36.72], [-0.34, 4.97, 36.33], [-2.27, 3.11, 36.13], [0.04, 1.46, 35.66], [-3.84, 1.79, 34.88], [0.97, 3.58, 34.13], [-1.81, 4.32, 33.59], [-1.83, 1.55, 33.41], [-11.41, 0.87, 32.88], [-0.29, 2.92, 32.16], [-10.3, 3.37, 31.44], [-0.31, 5.0, 30.9], [-2.31, 3.14, 30.69], [0.08, 1.45, 30.29], [-4.06, 1.74, 29.42], [0.89, 3.63, 28.95], [-1.66, 4.38, 28.03], [-1.87, 1.65, 28.36], [-11.6, 1.11, 27.66], [-0.88, 2.66, 26.34], [1.47, 3.44, 26.39], [-0.59, 5.01, 25.29], [-3.03, 2.95, 24.95], [0.31, 2.42, 24.23], [-7.48, 0.6, 37.6], [-5.24, 1.03, 36.72], [-7.54, 2.67, 36.33], [-9.47, 0.81, 36.13], [-3.05, 8.37, 35.66], [-6.92, 8.7, 34.88], [-6.22, 1.28, 34.13], [-9.0, 2.02, 33.59], [-4.91, 8.46, 33.41], [-2.16, 7.78, 32.88], [-7.48, 0.62, 32.16], [-5.16, 1.07, 31.44], [-7.51, 2.7, 30.9], [-9.51, 0.83, 30.69], [-3.05, 8.39, 30.15], [-6.91, 8.66, 29.39], [-6.34, 1.22, 28.56], [-9.07, 2.03, 28.18], [-4.77, 8.56, 27.79], [-2.08, 7.65, 27.49], [-7.53, 0.89, 26.31], [-5.0, 1.02, 26.06], [-8.36, 3.2, 25.57], [-9.96, 0.93, 25.52], [-2.66, 8.23, 24.98], [1.77, 7.51, 37.6], [-8.32, 7.94, 36.72], [-2.4, 0.37, 36.33], [-0.22, 7.72, 36.13], [2.09, 6.06, 35.66], [-1.79, 6.4, 34.88], [3.03, 8.19, 34.13], [0.25, 8.92, 33.59], [0.22, 6.15, 33.41], [-9.35, 5.48, 32.88], [1.77, 7.53, 32.16], [-8.24, 7.97, 31.44], [-2.37, 0.39, 30.9], [-0.26, 7.74, 30.69], [2.11, 6.1, 30.15], [-1.79, 6.33, 29.44], [3.04, 8.19, 28.68], [0.29, 8.83, 28.23], [0.47, 6.11, 27.87], [-9.16, 5.36, 27.41], [2.18, 7.42, 26.51], [-7.88, 8.28, 26.05], [-2.21, 0.53, 25.87], [-0.02, 7.65, 25.57], [2.19, 5.46, 24.84]], "largest_force_eV_per_A": 0.028}, "run_times": ["structure search with the learned potential PET-MAD and D3 (172 atoms): 310 s on 16 vCPUs (AMD EPYC).", "r²SCAN+rVV10 potentials and edges of a bulk crystal in our DFT code (4 atoms): 6 s on 16 vCPUs (AMD EPYC).", "HSE06 band edges of a bulk crystal in our DFT code (4 atoms): 39 s on 16 vCPUs (AMD EPYC).", "r²SCAN+rVV10 relaxation of a slab in our DFT code, 3 runs (72 to 172 atoms): 170 to 6,083 s each on 16 vCPUs (AMD EPYC).", "r²SCAN+rVV10 single point of a slab in our DFT code, 2 runs (172 atoms): 1,431 to 1,874 s each on 60 vCPUs (AMD EPYC).", "r²SCAN+rVV10 single point of a slab in our DFT code (72 atoms): 308 s on 16 vCPUs (AMD EPYC).", "r²SCAN+rVV10 relaxation of a slab in our DFT code, 2 runs (100 atoms): 175 to 248 s each on 16 vCPUs (AMD EPYC).", "r²SCAN+rVV10 single point of a slab in our DFT code, 2 runs (100 atoms): 214 to 228 s each on 16 vCPUs (AMD EPYC)."]}